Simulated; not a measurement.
{"reaction": "MoH2Cp2 + SiH3OH → MoH(OSiH3)Cp2 + H2", "site": "SiH3OH stands for a lone silanol, in its smallest model. The surface is silica.", "what": "Exchange. It breaks Mo–H and H–O, and makes Mo–O and H–H.", "abbreviations": {"Cp": "cyclopentadienyl, C5H5"}, "about": "In area-selective deposition, unwanted growth often starts at a few sites or flaws of the surface that should stay bare. This is one first reaction at such a site, of a precursor, a fragment of one, an inhibitor, a co-reactant or a by-product. The second reactant is a small molecule that stands for one site of a surface, and its other groups only cap the bonds that would go on into the solid. It's free in the gas, so it lacks the solid's stiffness, crowding and neighbouring sites, and a cap that bends round and binds can set a value or a trend. Each molecule is taken as a monomer, though some dimerise, as many of Al's do. The entropies and rates are those of two free molecules, so they don't give a chance of sticking to a surface. The reaction was listed by rule, so the same pair may react faster in another way, and its molecules may never have been made. A complex may be held by a cap, and needn't be the lowest. Formulas show which atoms were joined at the start, and no multiple bonds.", "method": {"program": "PySCF 2.15.1, in Gaussian basis sets with density fitting. Elements beyond Kr have scalar-relativistic core potentials, and lighter ones no relativity.", "search": "The learned potential OrbMol-v2 searched each molecule's shapes, conformers and spins. It sought the path from random guesses with the bonds half made, and by drawing the free molecules together, and followed each saddle down on both sides. Isomers of one complex are taken to interconvert freely.", "structures": "The lowest few forms of each molecule and the lowest path's saddles were relaxed in ωB97X-D3(BJ), in def2-TZVP with def2-SVP on C and H. So were that path's intermediates, and the reactants' complex and the deepest one where the potential binds them by over 34 kJ/mol, in one whole spin. That functional also gave the harmonic vibrations (by finite differences), the dipoles, the Mayer bond orders and the Hirshfeld charges, whose free atoms are spherical, spin-restricted Hartree–Fock ones.", "energies": "Single points on those structures in def2-TZVPD, with no counterpoise correction. ωB97M-V is the main method, and each molecule has the spin that is lowest in it. Open shells are unrestricted, and so is a singlet saddle, pair's complex or molecule with a partly filled d shell, where ωB97X-D3(BJ) finds that lower. Those states were tested for stability only in that functional, from which the others start. The d⁰ molecules of Cr, Ru and Os were tested too, unless a doubt says otherwise, but are taken as open shells only where all four functionals prefer that by 8 kJ/mol or more, since exact exchange favours it. Other singlet molecules are restricted and untested. r²SCAN has no exact exchange, and usually puts barriers too low. Spin–orbit coupling is left out, but for the levels of free O, OH and halogen atoms, which are from separate first-order PBE0 runs in our DFT code.", "thermal_terms": "Ideal gases at 1 bar, of rigid rotors with unscaled harmonic vibrations, each in one conformer. The entropy of modes under about 100 cm⁻¹ is damped by Grimme's formula. All the methods share these terms.", "rates": "Transition-state theory from the free reactants over each saddle, with Eckart's tunnelling. That is in series with their meeting, as hard spheres 5 Å across, and with the products' parting, by detailed balance with such a meeting (or for a single product, with its falling apart at kT/h). They're forward rates, in the limit of high pressure, with any complex in a steady state. An error of 10 kJ/mol changes one eightfold at 300 °C. The shared entropies' error can be tenfold too, and isn't in the spread."}, "known_errors": ["Against measurements on small molecules, ωB97M-V missed three of our five marks. Its reaction enthalpies are off by 7 kJ/mol on average (8%) in 27 cases with no transition metal, which passed, and by 20 (24%) in 14 with one, which missed. Its 16 rates of abstraction are off threefold on average, which passed. Its 12 other rates are off twentyfold, and their changes between like cases by 106%, which missed. The worst are its only two of transition metals: Ti(NMe2)4 with NH3 is ten million times too slow, for no known reason, and Fe(CO)4 with H2, which changes spin, 20,000 times too fast. Its 20 activation energies are off by 7 kJ/mol (42%), which missed. In that order CCSD(T), which lacks that Ti case, is off by 6%, 16%, elevenfold, eightfold and 21%. Four more cases have no calculated rate. Nearly all the rates are of silanes and germanes, and none is of Mo, W, Ru, Rh or Ir, nor of an exchange between centres, a silylation, an addition to an oxo or a transfer of O.", "In 47 random cases with a rate, most of them small, a separate search from other random starts gave one over ten times higher in 1 (2%), by 300,000 times, and over ten times lower in 2.", "DFT refines only the potential's lowest saddle for a stage, unless that fails. ", "No site's model was checked against a measurement on a surface. So a small difference between two sites may be chance."], "molecules": {"MoH2Cp2": {"spin": "singlet", "reacting_bonds": ["Mo–H 1.67 Å, order 0.84"], "charges_e": ["Mo +0.35"], "dipole_D": 1.38, "symmetry_number": 2}, "SiH3OH": {"spin": "singlet", "reacting_bonds": ["H–O 0.96 Å, order 0.94"], "dipole_D": 1.35, "symmetry_number": 1}, "MoH(OSiH3)Cp2": {"spin": "singlet", "reacting_bonds": ["Mo–O 2.07 Å, order 0.66"], "charges_e": ["Mo +0.51"], "dipole_D": 4.59, "symmetry_number": 1}, "H2": {"spin": "singlet", "reacting_bonds": ["H–H 0.76 Å, order 1.00"], "dipole_D": 0.0, "symmetry_number": 2}}, "reaction_enthalpy_at_298_K_kJ_mol": {"ωB97M-V": 6.5, "PW6B95-D3(BJ)": 0.2, "PBE0-D3(BJ)": 12.2, "r²SCAN-D4": -5.1, "range": "17.3 kJ/mol, of values near zero", "signs": "differ"}, "of_which_zero_point_kJ_mol": -14.4, "reaction_entropy_at_298_K_J_mol_K": -56.8, "ωB97M-V_reaction_free_energy_at_1_bar_kJ_mol": {"100 °C": 28.1, "200 °C": 33.9, "300 °C": 39.6, "400 °C": 45.1}, "paths": [{"whole_spin": "singlet", "tries": 208, "path": "The lowest found. A lower one may exist.", "stages": [{"saddle_between": "the reactants' complex and the products' complex, by descents on the potential, whose saddle is like this one", "imaginary_mode_cm-1": "675i", "enthalpy_over_the_free_reactants_at_298_K_kJ_mol": {"ωB97M-V": 179.7, "PW6B95-D3(BJ)": 168.5, "PBE0-D3(BJ)": 179.5, "r²SCAN-D4": 165.5, "range": "14.2 kJ/mol, 8% of their mean size", "signs": "agree"}, "of_which_zero_point_kJ_mol": -8.3, "entropy_at_298_K_J_mol_K": -157.3, "parting": ["Mo–H 2.30 Å, order 0.25", "H–O 1.68 Å, order 0.05"], "forming": ["Mo–O 2.72 Å, order 0.22", "H–H 0.81 Å, order 0.74"], "other_bonds_between_the_two": ["Mo–H 2.33 Å, order 0.19"], "charge_on_the_first_reactants_atoms_e": 0.58, "structure_Å": "Mo 0.00 0.00 0.00; C -0.99 -1.95 0.62; H -1.87 -2.00 1.26; C 0.38 -1.91 1.05; H 0.73 -1.97 2.08; C 1.19 -1.88 -0.13; H 2.27 -1.92 -0.16; C 0.33 -1.91 -1.28; H 0.63 -1.87 -2.32; C -1.00 -1.96 -0.81; H -1.88 -1.89 -1.44; C 2.07 0.81 -0.03; H 2.96 0.20 -0.14; C 1.44 1.17 1.21; H 1.76 0.89 2.21; C 0.37 2.07 0.88; H -0.30 2.55 1.59; C 0.36 2.25 -0.53; H -0.41 2.77 -1.10; C 1.39 1.47 -1.11; H 1.58 1.37 -2.17; H -2.21 0.62 -0.01; H -0.88 0.22 1.37; O -1.29 0.72 -2.28; H -2.08 0.67 -0.81; Si -0.94 0.16 -3.73; H -1.57 0.90 -4.87; H 0.54 0.16 -4.02; H -1.33 -1.29 -3.93"}], "lowest_complexes_found": [{"what": "the reactants' complex", "enthalpy_over_the_free_reactants_at_298_K_kJ_mol": {"ωB97M-V": -35.1, "PW6B95-D3(BJ)": -34.7, "PBE0-D3(BJ)": -37.2, "r²SCAN-D4": -35.2, "range": "2.5 kJ/mol, 7% of their mean size", "signs": "agree"}, "entropy_at_298_K_J_mol_K": -154.5, "parting": ["Mo–H 1.68 Å, order 0.83", "H–O 0.98 Å, order 0.87"], "forming": ["Mo–O 3.61 Å, order 0.00", "H–H 1.96 Å, order 0.00"], "charge_on_the_first_reactants_atoms_e": 0.12}]}], "rates": {"°C": [100, 200, 300, 400], "log10_rate_constant_cm3_per_molecule_and_s": {"ωB97M-V": [-39.7, -34.4, -30.8, -28.3], "PW6B95-D3(BJ)": [-38.2, -33.1, -29.8, -27.4], "PBE0-D3(BJ)": [-39.7, -34.3, -30.8, -28.3], "r²SCAN-D4": [-37.7, -32.8, -29.5, -27.2], "range": [2.0, 1.6, 1.3, 1.1]}, "ωB97M-V_log10_chance_per_collision": [-30.3, -24.9, -21.4, -18.9], "ωB97M-V_limited_at_300_°C_by": "a saddle", "ωB97M-V_tunnelling_factor_at_the_highest_saddle": [1.4, 1.2, 1.1, 1.1]}, "run_times": ["search over shapes, conformers and spins, with the learned potential OrbMol-v2, 3 runs (2 to 23 atoms): 12 to 127 s each on 4 vCPUs (AMD EPYC, Intel Xeon).", "ωB97X-D3(BJ) relaxations and vibrations, and single points in four functionals, in PySCF (23 atoms): 2,501 s on 8 vCPUs (AMD EPYC).", "ωB97X-D3(BJ) relaxations and vibrations, and single points in four functionals, in PySCF, 2 runs (2 to 6 atoms): 8 to 55 s each on 4 vCPUs (AMD EPYC).", "search over shapes, conformers and spins, with the learned potential OrbMol-v2 (27 atoms): 244 s on 16 vCPUs (AMD EPYC).", "ωB97X-D3(BJ) relaxations and vibrations, and single points in four functionals, in PySCF (27 atoms): 3,431 s on 16 vCPUs (AMD EPYC).", "search for a reaction's path, with the learned potential OrbMol-v2, 2 runs (29 atoms): 2,273 to 2,555 s each on 16 vCPUs (AMD EPYC).", "ωB97X-D3(BJ) saddle search and vibrations, and single points in four functionals, in PySCF (29 atoms): 3,870 s on 16 vCPUs (Intel Xeon).", "ωB97X-D3(BJ) relaxation of a complex, its vibrations, and single points in four functionals, in PySCF (29 atoms): 4,511 s on 16 vCPUs (Intel Xeon)."]}